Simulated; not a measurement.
{"material": "Pna2₁ BeSiN₂(010) on F-43m CdTe(110)", "family": "junctions of semiconductors and insulators", "design": {"substrate": "CdTe", "film": "BeSiN2", "fit": 1}, "method": "One abrupt interface between two stoichiometric slabs in vacuum, at 0 K, with the film strained to the substrate. Indices are on the axes of each space group's standard setting. Each crystal was relaxed beforehand in r²SCAN+rVV10 in VASP. The learned potential PET-MAD ranked its faces and endings, and with D3 chose the arrangement, and but for magnetic metals and some other magnets set the film's thinning and inner displacements and each slab's far face, which DFT holds as they are. r²SCAN+rVV10 in our DFT code (PAW, 480 eV, dipole correction) relaxed up to 6 Å on each side of the interface, and the same atoms of each slab alone, for up to three pairs of endings. The values are those of the pair with the highest work of separation less the cost of its two cuts, which is the potential's less what the bare slabs gain in DFT. Band edges are those of the unstrained bulk crystals in HSE06, plus any spin–orbit shift from r²SCAN in VASP, lined up by the atoms' potentials in each slab's middle, and followed to the interface along any field there.", "check_against_measurements": {"summary": "The valence offsets were compared with published measurements on 103 pairs, whatever face was measured, and the conduction offsets on 40, many of them derived from measured gaps. They were 0.91 and 0.93 eV off (root mean square). Half of the valence offsets were within 0.38 eV, but 19 missed by over 1 eV, and the worst by 3.9 eV. Sorted afterwards, those with a face that is said to be made neutral by a partly filled plane, or with a warning of a field, did no better than predicting no change, and those with a gap of over 6 eV were about 1.2 eV off. The work and the dipole are unchecked. About a fifth of the library was added after this comparison: most of its magnets, ordered alloys and semimetals, every crystal of over 24 atoms, and those with Pr, Nd or a noble gas.", "properties": {"valence offset": {"bar": "missed, with a mean error in a change of 0.92 eV, against a bar of 0.35 and 1.76 for predicting no change", "least_change_taken_as_resolved": "0.95 eV"}, "conduction offset": {"bar": "missed, with a mean error in a change of 0.70 eV, against a bar of 0.35 and 1.42 for predicting no change", "least_change_taken_as_resolved": "0.95 eV"}}}, "known_limit": "Our DFT code often warns that a k-mesh, which is shifted off Γ, lacks the crystal's symmetry. For 107 bulk crystals with that warning, the HSE06 gaps were within 0.1 eV of VASP's. Its effect on the slabs is untested.", "warnings": ["Nothing tests how far the two crystals would react in time, or whether this interface could be grown. Other faces, endings or oxygen contents can give very different values."], "substrate": {"formula": "CdTe", "space_group": "F-43m", "lattice_lengths_A": [6.527, 6.527, 6.527], "face": "(110)", "cells_in_the_ending": 1, "outer_planes_before_relaxing": "CdTe, CdTe at 2.3 Å", "on_the_relaxed_bare_face": "each element's outermost atom lies at a depth of 0.0 Å for Te and 0.8 Å for Cd", "hse06_gap_eV": 1.29, "r2scan_rvv10_gap_without_spin_orbit_coupling_eV": 1.17, "spin_orbit_coupling_included": true, "bare_ionisation_energy_eV": 5.45, "bare_electron_affinity_eV": 4.16}, "film": {"formula": "BeSiN2", "space_group": "Pna2_1", "lattice_lengths_A": [4.969, 5.739, 4.672], "face": "(010)", "cells_in_the_ending": 1, "outer_planes_before_relaxing": "BeSiN₂, BeSiN₂ at 1.5 Å, BeSiN₂ at 2.9 Å", "on_the_relaxed_bare_face": "each element's outermost atom lies at a depth of 0.0 Å for N, 0.2 Å for Si and 0.2 Å for Be", "note": "The lattice lengths are the unstrained crystal's, and the bare levels the strained film's.", "hse06_gap_eV": 6.5, "r2scan_rvv10_gap_without_spin_orbit_coupling_eV": 5.76, "spin_orbit_coupling_included": false, "bare_ionisation_energy_eV": 7.58, "bare_electron_affinity_eV": 1.08}, "fit": "4 cells of BeSiN₂(010) on 3 of CdTe(110), with [001] along [1-10], in 90.4 Å² and 252 atoms; the film is strained by −1.2% and −1.5% in the plane and +0.7% along its normal", "values": {"valence_offset_eV": -1.65, "conduction_offset_eV": 3.56, "work_of_separation_J_per_m2": 0.41, "shortest_distance_across_A": 2.28, "interface_dipole_eV": 0.49, "alignment": "straddling (type I), with the lower conduction edge in CdTe and the higher valence edge in CdTe"}, "standard_errors": {}, "definitions": {"valence_offset_eV": "The film's valence edge less the substrate's.", "conduction_offset_eV": "The film's conduction edge less the substrate's.", "work_of_separation_J_per_m2": "The energy to part the interface into two relaxed slabs, with the film still strained.", "shortest_distance_across_A": "The shortest distance between an atom of the substrate and one of the film.", "interface_dipole_eV": "How far joining raises the film's levels against the substrate's, from where a common vacuum level puts them."}, "search": ["the learned potential PET-MAD, with D3's dispersion, relaxed 32 placings of 2 pairs of endings, and has a work of separation of 0.43 J/m² for this one", "CdTe ends, before relaxing and in one cell of its face, in CdTe, CdTe at 2.3 Å", "BeSiN₂ ends, before relaxing and in one cell of its face, in BeSiN₂, BeSiN₂ at 1.5 Å, BeSiN₂ at 2.9 Å"], "other_endings": ["in the same DFT with BeSiN₂ ending in another arrangement of the same planes, which ranks 0.07 J/m² behind: valence offset −1.85 eV, conduction offset +3.36 eV, dipole +0.39 eV and work of separation 0.29 J/m², with a bare ionisation energy of 7.68 eV for BeSiN₂ and N–Cd nearest across (its joined cell's furthest atom, of Cd, moved 1.09 Å)"], "bonding": "shortest distance across 2.28 Å (N–Cd, the film's atom first); contacts within 1.17 times their covalent radii and 0.7 Å of both atoms' shortest: N–Cd 1.1 per nm² at 2.28 Å, Si–Te 2.2 per nm² at 2.61–2.74 Å, Be–Cd 1.1 per nm² at 2.80 Å", "structure": {"cell_A": [[4.615, 0.0, 0.0], [0.0, 19.581, 0.0], [0.0, 0.0, 53.76]], "symbols": "Cd Te Cd Te Cd Te Cd Te Cd Te Cd Te Cd Te Cd Te Cd Te Cd Te Cd Te Cd Te Cd Te Cd Te Cd Te Cd Te Cd Te Cd Te Cd Te Cd Te Cd Te Cd Te Cd Te Cd Te Cd Te Cd Te Cd Te Cd Te Cd Te Cd Te N Si Be N N Be Si N N Si Be N N Be Si N N Si Be N N Be Si N N Si Be N N Be Si N N Si Be N N Be Si N N Si Be N N Be Si N N Si Be N N Be Si N N Si Be N N Be Si N N Si Be N N Be Si N N Si Be N N Be Si N N Si Be N N Be Si N N Si Be N N Be Si N N Si Be N N Be Si N N Si Be N N Be Si N N Si Be N N Be Si N N Si Be N N Be Si N N Si Be N N Be Si N N Si Be N N Be Si N N Si Be N N Be Si N N Si Be N N Be Si N N Si Be N N Be Si N N Si Be N N Be Si N N Si Be N N Be Si N N Si Be N N Be Si N", "substrate_atoms": 60, "positions_from_the_learned_potential_A": [[2.3, 3.73, 8.16], [4.61, 5.04, 7.36], [4.61, 19.51, 9.78], [2.3, 1.58, 9.9], [2.31, 3.26, 12.17], [0.0, 4.9, 12.17], [0.0, 6.53, 14.47], [2.31, 1.63, 14.47], [2.31, 3.26, 16.78], [0.0, 4.9, 16.78], [0.0, 0.0, 19.09], [2.31, 1.63, 19.09], [2.31, 3.26, 21.4], [0.0, 4.9, 21.4], [0.0, 0.0, 23.7], [2.31, 1.63, 23.7], [2.28, 3.25, 25.98], [4.59, 4.76, 26.02], [0.28, 0.14, 27.95], [2.56, 1.56, 28.24], [2.3, 10.26, 8.16], [4.61, 11.57, 7.36], [4.61, 6.46, 9.78], [2.3, 8.11, 9.9], [2.31, 9.79, 12.17], [0.0, 11.42, 12.17], [0.0, 13.05, 14.47], [2.31, 8.16, 14.47], [2.31, 9.79, 16.78], [0.0, 11.42, 16.78], [0.0, 6.53, 19.09], [2.31, 8.16, 19.09], [2.31, 9.79, 21.4], [0.0, 11.42, 21.4], [0.0, 6.53, 23.7], [2.31, 8.16, 23.7], [2.3, 9.85, 26.06], [4.61, 11.56, 26.19], [4.46, 6.2, 28.49], [2.2, 7.55, 27.8], [2.3, 16.79, 8.16], [4.61, 18.09, 7.36], [4.61, 12.99, 9.78], [2.3, 14.63, 9.9], [2.31, 16.32, 12.17], [0.0, 17.95, 12.17], [0.0, 19.58, 14.47], [2.31, 14.69, 14.47], [2.31, 16.32, 16.78], [0.0, 17.95, 16.78], [0.0, 13.05, 19.09], [2.31, 14.69, 19.09], [2.31, 16.32, 21.4], [0.0, 17.95, 21.4], [0.0, 13.05, 23.7], [2.31, 14.69, 23.7], [2.17, 16.42, 25.83], [4.51, 17.95, 25.9], [0.04, 13.64, 28.14], [2.33, 15.36, 28.32], [2.49, 16.35, 46.4], [4.09, 16.17, 46.17], [1.84, 14.9, 46.17], [0.24, 14.7, 46.33], [0.2, 17.15, 44.98], [1.93, 17.17, 45.03], [4.24, 18.76, 44.96], [2.51, 18.82, 44.93], [0.19, 14.66, 43.51], [1.93, 14.71, 43.49], [4.23, 16.32, 43.46], [2.49, 16.34, 43.48], [2.49, 18.78, 42.07], [4.24, 18.77, 42.06], [1.93, 17.16, 42.06], [0.2, 17.11, 42.04], [2.5, 16.36, 40.63], [4.24, 16.31, 40.62], [1.93, 14.69, 40.61], [0.18, 14.68, 40.6], [0.18, 17.13, 39.19], [1.93, 17.14, 39.17], [4.24, 18.76, 39.17], [2.5, 18.8, 39.15], [0.2, 14.66, 37.74], [1.93, 14.71, 37.73], [4.24, 16.33, 37.72], [2.49, 16.33, 37.71], [2.49, 18.78, 36.3], [4.24, 18.77, 36.28], [1.93, 17.16, 36.28], [0.2, 17.11, 36.26], [2.51, 16.35, 34.86], [4.24, 16.32, 34.84], [1.93, 14.71, 34.89], [0.19, 14.69, 34.86], [0.18, 17.13, 33.42], [1.93, 17.16, 33.41], [4.24, 18.76, 33.41], [2.51, 18.8, 33.37], [0.23, 14.64, 32.04], [1.95, 14.71, 32.04], [4.25, 16.31, 31.89], [2.51, 16.3, 31.92], [2.54, 18.69, 30.53], [4.13, 18.5, 30.8], [1.84, 17.15, 30.56], [0.19, 17.09, 30.5], [2.49, 11.45, 46.4], [4.09, 11.28, 46.17], [1.84, 10.0, 46.17], [0.24, 9.81, 46.33], [0.2, 12.25, 44.98], [1.93, 12.27, 45.03], [4.24, 13.86, 44.96], [2.51, 13.92, 44.93], [0.19, 9.76, 43.51], [1.93, 9.81, 43.49], [4.23, 11.42, 43.46], [2.49, 11.44, 43.48], [2.49, 13.89, 42.07], [4.24, 13.88, 42.06], [1.93, 12.26, 42.06], [0.2, 12.22, 42.04], [2.5, 11.46, 40.63], [4.24, 11.41, 40.62], [1.93, 9.8, 40.61], [0.18, 9.79, 40.6], [0.18, 12.24, 39.19], [1.93, 12.24, 39.17], [4.24, 13.86, 39.17], [2.5, 13.91, 39.15], [0.2, 9.77, 37.74], [1.93, 9.81, 37.73], [4.24, 11.43, 37.72], [2.49, 11.44, 37.71], [2.49, 13.89, 36.3], [4.24, 13.88, 36.28], [1.93, 12.26, 36.28], [0.2, 12.22, 36.26], [2.51, 11.44, 34.87], [4.24, 11.4, 34.86], [1.93, 9.78, 34.87], [0.18, 9.78, 34.84], [0.18, 12.23, 33.42], [1.93, 12.25, 33.49], [4.24, 13.86, 33.48], [2.51, 13.9, 33.46], [0.19, 9.75, 32.0], [1.93, 9.77, 32.0], [4.22, 11.37, 31.92], [2.49, 11.39, 32.0], [2.59, 13.8, 30.73], [4.17, 13.65, 30.91], [1.79, 12.36, 30.83], [0.21, 12.25, 30.43], [2.49, 6.56, 46.4], [4.09, 6.38, 46.17], [1.84, 5.11, 46.17], [0.24, 4.91, 46.33], [0.2, 7.36, 44.98], [1.93, 7.38, 45.03], [4.24, 8.97, 44.96], [2.51, 9.03, 44.93], [0.19, 4.87, 43.51], [1.93, 4.92, 43.49], [4.23, 6.53, 43.46], [2.49, 6.55, 43.48], [2.49, 8.99, 42.07], [4.24, 8.98, 42.06], [1.93, 7.36, 42.06], [0.2, 7.32, 42.04], [2.5, 6.56, 40.63], [4.24, 6.52, 40.62], [1.93, 4.9, 40.61], [0.18, 4.89, 40.6], [0.18, 7.34, 39.19], [1.93, 7.35, 39.17], [4.24, 8.97, 39.17], [2.5, 9.01, 39.15], [0.2, 4.87, 37.74], [1.93, 4.92, 37.73], [4.24, 6.54, 37.72], [2.49, 6.54, 37.71], [2.49, 8.99, 36.3], [4.24, 8.98, 36.28], [1.93, 7.36, 36.28], [0.2, 7.32, 36.26], [2.5, 6.56, 34.85], [4.24, 6.51, 34.84], [1.93, 4.89, 34.83], [0.18, 4.89, 34.83], [0.17, 7.33, 33.41], [1.92, 7.33, 33.39], [4.23, 8.95, 33.44], [2.5, 8.99, 33.43], [0.2, 4.88, 31.96], [1.94, 4.93, 31.89], [4.23, 6.52, 31.88], [2.48, 6.56, 31.81], [2.55, 9.05, 30.62], [4.12, 8.79, 30.78], [1.86, 7.52, 30.47], [0.18, 7.34, 30.48], [2.49, 1.66, 46.4], [4.09, 1.49, 46.17], [1.84, 0.21, 46.17], [0.24, 0.02, 46.33], [0.2, 2.46, 44.98], [1.93, 2.48, 45.03], [4.24, 4.07, 44.96], [2.51, 4.13, 44.93], [0.19, 19.55, 43.51], [1.93, 0.02, 43.49], [4.23, 1.63, 43.46], [2.49, 1.65, 43.48], [2.49, 4.1, 42.07], [4.24, 4.09, 42.06], [1.93, 2.47, 42.06], [0.2, 2.42, 42.04], [2.5, 1.67, 40.63], [4.24, 1.62, 40.62], [1.93, 0.01, 40.61], [0.18, 19.58, 40.6], [0.18, 2.45, 39.19], [1.93, 2.45, 39.17], [4.24, 4.07, 39.17], [2.5, 4.12, 39.15], [0.2, 19.56, 37.74], [1.93, 0.02, 37.73], [4.24, 1.64, 37.72], [2.49, 1.65, 37.71], [2.49, 4.1, 36.3], [4.24, 4.09, 36.28], [1.93, 2.47, 36.28], [0.2, 2.42, 36.26], [2.5, 1.67, 34.85], [4.24, 1.63, 34.83], [1.93, 0.01, 34.83], [0.18, 0.0, 34.83], [0.18, 2.45, 33.41], [1.92, 2.45, 33.37], [4.24, 4.07, 33.4], [2.5, 4.14, 33.36], [0.2, 19.53, 31.96], [1.94, 19.57, 31.89], [4.24, 1.62, 31.85], [2.49, 1.61, 31.86], [2.55, 4.1, 30.52], [4.13, 3.85, 30.79], [1.85, 2.54, 30.54], [0.2, 2.46, 30.51]], "relaxed_positions_A": [[2.3, 3.73, 8.16], [4.61, 5.04, 7.36], [4.61, 19.51, 9.78], [2.3, 1.58, 9.9], [2.31, 3.26, 12.17], [0.0, 4.9, 12.17], [0.0, 6.53, 14.47], [2.31, 1.63, 14.47], [2.31, 3.26, 16.78], [0.0, 4.9, 16.78], [0.0, 0.0, 19.09], [2.31, 1.63, 19.09], [2.31, 3.26, 21.4], [0.0, 4.9, 21.4], [0.0, 0.0, 23.7], [2.31, 1.63, 23.7], [2.26, 3.24, 25.99], [4.57, 4.77, 26.04], [0.26, 0.08, 28.02], [2.54, 1.53, 28.22], [2.3, 10.26, 8.16], [4.61, 11.57, 7.36], [4.61, 6.46, 9.78], [2.3, 8.11, 9.9], [2.31, 9.79, 12.17], [0.0, 11.42, 12.17], [0.0, 13.05, 14.47], [2.31, 8.16, 14.47], [2.31, 9.79, 16.78], [0.0, 11.42, 16.78], [0.0, 6.53, 19.09], [2.31, 8.16, 19.09], [2.31, 9.79, 21.4], [0.0, 11.42, 21.4], [0.0, 6.53, 23.7], [2.31, 8.16, 23.7], [2.35, 9.85, 26.09], [4.65, 11.55, 26.16], [4.43, 6.2, 28.54], [2.18, 7.55, 27.76], [2.3, 16.79, 8.16], [4.61, 18.09, 7.36], [4.61, 12.99, 9.78], [2.3, 14.63, 9.9], [2.31, 16.32, 12.17], [0.0, 17.95, 12.17], [0.0, 19.58, 14.47], [2.31, 14.69, 14.47], [2.31, 16.32, 16.78], [0.0, 17.95, 16.78], [0.0, 13.05, 19.09], [2.31, 14.69, 19.09], [2.31, 16.32, 21.4], [0.0, 17.95, 21.4], [0.0, 13.05, 23.7], [2.31, 14.69, 23.7], [2.21, 16.43, 25.83], [4.54, 17.95, 25.9], [0.08, 13.61, 28.13], [2.36, 15.31, 28.32], [2.49, 16.35, 46.43], [4.09, 16.17, 46.2], [1.83, 14.9, 46.2], [0.24, 14.7, 46.36], [0.2, 17.15, 45.01], [1.93, 17.17, 45.06], [4.24, 18.76, 44.99], [2.51, 18.82, 44.96], [0.19, 14.66, 43.54], [1.93, 14.71, 43.51], [4.23, 16.32, 43.49], [2.49, 16.34, 43.51], [2.49, 18.78, 42.1], [4.23, 18.78, 42.09], [1.93, 17.16, 42.09], [0.2, 17.11, 42.07], [2.5, 16.36, 40.66], [4.24, 16.31, 40.64], [1.93, 14.69, 40.64], [0.18, 14.68, 40.62], [0.18, 17.13, 39.22], [1.93, 17.14, 39.2], [4.24, 18.76, 39.2], [2.5, 18.8, 39.18], [0.2, 14.66, 37.77], [1.93, 14.71, 37.75], [4.23, 16.33, 37.75], [2.49, 16.33, 37.74], [2.49, 18.78, 36.33], [4.23, 18.78, 36.31], [1.93, 17.16, 36.31], [0.2, 17.11, 36.29], [2.5, 16.36, 34.88], [4.24, 16.33, 34.86], [1.93, 14.71, 34.9], [0.19, 14.69, 34.88], [0.18, 17.13, 33.43], [1.92, 17.16, 33.42], [4.24, 18.77, 33.42], [2.5, 18.81, 33.39], [0.22, 14.65, 32.04], [1.95, 14.71, 32.04], [4.24, 16.31, 31.9], [2.51, 16.3, 31.94], [2.55, 18.69, 30.55], [4.14, 18.52, 30.8], [1.84, 17.15, 30.57], [0.19, 17.1, 30.51], [2.49, 11.45, 46.43], [4.09, 11.28, 46.2], [1.83, 10.0, 46.2], [0.24, 9.81, 46.36], [0.2, 12.25, 45.01], [1.93, 12.27, 45.06], [4.24, 13.86, 44.99], [2.51, 13.92, 44.96], [0.19, 9.76, 43.54], [1.93, 9.82, 43.51], [4.23, 11.42, 43.49], [2.49, 11.44, 43.51], [2.49, 13.89, 42.1], [4.23, 13.88, 42.09], [1.93, 12.26, 42.09], [0.2, 12.22, 42.07], [2.5, 11.46, 40.66], [4.24, 11.42, 40.64], [1.93, 9.8, 40.64], [0.18, 9.79, 40.62], [0.18, 12.24, 39.22], [1.93, 12.24, 39.2], [4.24, 13.86, 39.2], [2.5, 13.91, 39.18], [0.2, 9.77, 37.77], [1.93, 9.81, 37.75], [4.23, 11.43, 37.75], [2.49, 11.44, 37.74], [2.49, 13.89, 36.33], [4.23, 13.88, 36.31], [1.93, 12.26, 36.31], [0.2, 12.22, 36.29], [2.5, 11.45, 34.89], [4.24, 11.41, 34.87], [1.92, 9.78, 34.88], [0.18, 9.78, 34.86], [0.18, 12.23, 33.44], [1.92, 12.25, 33.5], [4.24, 13.86, 33.49], [2.5, 13.9, 33.48], [0.19, 9.76, 32.01], [1.93, 9.77, 32.01], [4.22, 11.38, 31.92], [2.49, 11.39, 32.01], [2.58, 13.79, 30.74], [4.17, 13.68, 30.88], [1.8, 12.35, 30.82], [0.2, 12.24, 30.44], [2.49, 6.56, 46.43], [4.09, 6.38, 46.2], [1.83, 5.11, 46.2], [0.24, 4.91, 46.36], [0.2, 7.36, 45.01], [1.93, 7.38, 45.06], [4.24, 8.97, 44.99], [2.51, 9.03, 44.96], [0.19, 4.87, 43.54], [1.93, 4.92, 43.51], [4.23, 6.53, 43.49], [2.49, 6.55, 43.51], [2.49, 8.99, 42.1], [4.23, 8.98, 42.09], [1.93, 7.37, 42.09], [0.2, 7.32, 42.07], [2.5, 6.57, 40.66], [4.24, 6.52, 40.64], [1.93, 4.9, 40.64], [0.18, 4.89, 40.62], [0.18, 7.34, 39.22], [1.93, 7.35, 39.2], [4.24, 8.97, 39.2], [2.5, 9.01, 39.18], [0.2, 4.87, 37.77], [1.93, 4.92, 37.75], [4.23, 6.54, 37.75], [2.49, 6.54, 37.74], [2.49, 8.99, 36.33], [4.23, 8.98, 36.31], [1.93, 7.37, 36.31], [0.2, 7.32, 36.29], [2.5, 6.56, 34.87], [4.24, 6.51, 34.86], [1.93, 4.9, 34.84], [0.18, 4.89, 34.84], [0.17, 7.33, 33.43], [1.92, 7.34, 33.4], [4.23, 8.95, 33.45], [2.49, 9.0, 33.45], [0.19, 4.89, 31.97], [1.94, 4.92, 31.9], [4.22, 6.52, 31.88], [2.48, 6.56, 31.83], [2.54, 9.04, 30.62], [4.13, 8.81, 30.77], [1.86, 7.5, 30.47], [0.18, 7.33, 30.48], [2.49, 1.66, 46.43], [4.09, 1.49, 46.2], [1.83, 0.21, 46.2], [0.24, 0.02, 46.36], [0.2, 2.46, 45.01], [1.93, 2.48, 45.06], [4.24, 4.07, 44.99], [2.51, 4.13, 44.96], [0.19, 19.55, 43.54], [1.93, 0.03, 43.51], [4.23, 1.63, 43.49], [2.49, 1.65, 43.51], [2.49, 4.1, 42.1], [4.23, 4.09, 42.09], [1.93, 2.47, 42.09], [0.2, 2.43, 42.07], [2.5, 1.67, 40.66], [4.24, 1.63, 40.64], [1.93, 0.01, 40.64], [0.18, 19.58, 40.62], [0.18, 2.45, 39.22], [1.93, 2.45, 39.2], [4.24, 4.07, 39.2], [2.5, 4.12, 39.18], [0.2, 19.56, 37.77], [1.93, 0.02, 37.75], [4.23, 1.64, 37.75], [2.49, 1.65, 37.74], [2.49, 4.1, 36.33], [4.23, 4.09, 36.31], [1.93, 2.47, 36.31], [0.2, 2.43, 36.29], [2.5, 1.68, 34.87], [4.24, 1.64, 34.85], [1.93, 0.02, 34.85], [0.18, 0.0, 34.85], [0.18, 2.45, 33.42], [1.92, 2.46, 33.38], [4.24, 4.08, 33.41], [2.5, 4.14, 33.37], [0.2, 19.54, 31.97], [1.94, 19.58, 31.9], [4.24, 1.62, 31.85], [2.5, 1.62, 31.87], [2.55, 4.1, 30.52], [4.14, 3.86, 30.77], [1.85, 2.54, 30.53], [0.2, 2.46, 30.51]], "largest_force_eV_per_A": 0.021}, "run_times": ["structure search with the learned potential PET-MAD and D3 (252 atoms): 546 s on 16 vCPUs (AMD EPYC).", "r²SCAN+rVV10 potentials and edges of a bulk crystal in our DFT code, 2 runs (2 to 16 atoms): 4 to 6 s each on 16 vCPUs (AMD EPYC).", "HSE06 band edges of a bulk crystal in our DFT code, 2 runs (2 to 16 atoms): 7 to 9 s each on 16 vCPUs (AMD EPYC).", "r²SCAN+rVV10 relaxation of a slab in our DFT code, 5 runs (60 to 252 atoms): 71 to 1,466 s each on 16 vCPUs (Intel Xeon).", "r²SCAN+rVV10 single point of a slab in our DFT code, 5 runs (60 to 252 atoms): 120 to 1,782 s each on 16 vCPUs (Intel Xeon)."]}